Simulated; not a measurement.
{"material": "Fd-3m NdMg₂(110) on P4/nmm LaCuOSe(100)", "family": "metals on semiconductors and insulators", "design": {"substrate": "LaCuOSe", "film": "NdMg2", "fit": 1}, "method": "One abrupt interface between two stoichiometric slabs in vacuum, at 0 K, with the film strained to the substrate. Indices are on the axes of each space group's standard setting. Each crystal was relaxed beforehand in r²SCAN+rVV10 in VASP. The learned potential PET-MAD ranked its faces and endings, and with D3 chose the arrangement, and but for magnetic metals and some other magnets set the film's thinning and inner displacements and each slab's far face, which DFT holds as they are. r²SCAN+rVV10 in our DFT code (PAW, 480 eV, dipole correction) relaxed up to 6 Å on each side of the interface, and the same atoms of each slab alone, for up to three pairs of endings. The values are those of the pair with the highest work of separation less the cost of its two cuts, which is the potential's less what the bare slabs gain in DFT. Band edges are those of the unstrained bulk crystals in HSE06, plus any spin–orbit shift from r²SCAN in VASP, lined up by the atoms' potentials in each slab's middle, and followed to the interface along any field there.", "check_against_measurements": {"summary": "The barriers were compared with published measurements on 249 pairs, whatever face was measured and with a pair's two barriers related by its measured gap, and were 0.45 eV off for electrons and 0.53 for holes (root mean square), with the largest misses on wide gaps. Their differences between two substrates under one metal beat predicting none, though for electrons only narrowly without the gaps of over 5 eV, but those between two metals on one substrate didn't: they were 0.44 eV off against 0.38, though 70% of those measured at 0.2 eV or more had the right sign. The works were compared with those of 62 pairs, mostly from liquid drops on ceramics or glass and then raised by 28% (the median by which the solid metals' calculated surface energies exceed their liquids' measured surface tensions), and were 0.76 J/m² too high on average, most of all on nitrides, SiC and diamond, and their differences were worse than predicting none (1.04 against 0.54 J/m²). The dipole is unchecked. Where two metals' barriers were calculated to differ by 0.65 eV or more, the measured difference was typically a third of that, so a ranking of metals is the calculation's, and may not hold in real contacts. The 25 electron barriers that were calculated at 0.6 eV or less, with 1.5 eV or more for holes, were 0.5 eV too low on average. About a fifth of the library was added after this comparison: most of its magnets, ordered alloys and semimetals, every crystal of over 24 atoms, and those with Pr, Nd or a noble gas. Eleven electron barriers with those metals, seven of them Cr's, were then 0.77 eV off, or 0.43 without Cr on BN, which was 2.2 eV too low. Three more were stopped unfinished.", "properties": {"electron barrier": {"bar": "missed, with an error in a change of substrate of 0.63 eV, against a bar of 0.40 and 1.31 for predicting no change", "least_change_taken_as_resolved": "0.65 eV"}, "hole barrier": {"bar": "missed, with an error in a change of substrate of 0.80 eV, against a bar of 0.40 and 1.71 for predicting no change", "least_change_taken_as_resolved": "0.8 eV"}}, "failed": {"a barrier's change between two metals on one substrate": "an error of 0.44 eV, against a bar of 0.40 and 0.38 for predicting no change", "work of separation": "an error in a change of 1.04 J/m², against a bar of 0.45 and 0.54 for predicting no change"}}, "warnings": ["The 4f electrons of Nd are held in the core, as for a trivalent atom, by pslibrary's PAW files with an added f projector that was set by agreement with VASP.", "Nothing tests whether the two crystals would react, or whether this interface could be grown. Other faces, endings or oxygen contents can give very different values."], "caution": "Some of these results are doubtful; see the notes after them.", "substrate": {"formula": "LaCuOSe", "space_group": "P4/nmm", "lattice_lengths_A": [4.043, 4.043, 8.748], "face": "(100)", "cells_in_the_ending": 1, "outer_planes_before_relaxing": "LaCuOSe, LaCuOSe at 2.0 Å", "hse06_gap_eV": 2.62, "r2scan_rvv10_gap_without_spin_orbit_coupling_eV": 1.82, "spin_orbit_coupling_included": true, "bare_ionisation_energy_eV": 4.31, "bare_electron_affinity_eV": 1.68}, "film": {"formula": "NdMg2", "space_group": "Fd-3m", "lattice_lengths_A": [8.653, 8.653, 8.653], "face": "(110)", "cells_in_the_ending": 1, "outer_planes_before_relaxing": "Nd₂Mg₂, Mg₂ at 1.5 Å", "note": "The lattice lengths are the unstrained crystal's, and the bare levels the strained film's.", "bare_work_function_eV": 3.25}, "fit": "2 cells of NdMg₂(110) on 3 of LaCuOSe(100), with [001] along [001], in 106.1 Å² and 156 atoms; the film is strained by +1.1% and −0.9% in the plane and +0.1% along its normal", "values": {"electron_barrier_eV": 1.28, "hole_barrier_eV": 1.34, "work_of_separation_J_per_m2": 1.57, "shortest_distance_across_A": 2.28, "interface_dipole_eV": 0.28}, "standard_errors": {"work_of_separation_J_per_m2": 0.02, "electron_barrier_eV": 0.18, "hole_barrier_eV": 0.18, "interface_dipole_eV": 0.35, "shortest_distance_across_A": 0.16}, "definitions": {"electron_barrier_eV": "The substrate's conduction edge less the Fermi level.", "hole_barrier_eV": "The Fermi level less the substrate's valence edge.", "work_of_separation_J_per_m2": "The energy to part the interface into two relaxed slabs, with the film still strained.", "shortest_distance_across_A": "The shortest distance between an atom of the substrate and one of the film.", "interface_dipole_eV": "How far joining raises the film's levels against the substrate's, from where a common vacuum level puts them.", "standard_errors": "Rough allowances for tied endings, a field in a slab, charge in r²SCAN's bands or a semimetal's gap on the k-mesh. They aren't statistical, and leave out the method's own error."}, "search": ["the learned potential PET-MAD, with D3's dispersion, relaxed 32 placings of 3 pairs of endings, and has a work of separation of 1.63 J/m² for this one", "LaCuOSe ends, before relaxing and in one cell of its face, in LaCuOSe, LaCuOSe at 2.0 Å", "NdMg₂ ends, before relaxing and in one cell of its face, in Nd₂Mg₂, Mg₂ at 1.5 Å", "the potential has no spin, and was given La in place of Nd"], "other_endings": ["in the same DFT with NdMg₂ ending in Mg, Nd₂Mg₂ at 1.5 Å, which ranks 0.03 J/m² behind: electron barrier 0.92 eV, hole barrier 1.71 eV, dipole +0.99 eV and work of separation 1.54 J/m² (its joined cell's furthest atom, of Cu, moved 2.72 Å; less sure, for a rearranged joined cell)", "in the same DFT with NdMg₂ ending in Mg₂, Nd₂Mg₂ at 1.5 Å, which ranks 0.20 J/m² behind: electron barrier 0.98 eV, hole barrier 1.64 eV, dipole +0.97 eV and work of separation 1.36 J/m² (its joined cell's furthest atom, of Nd, moved 1.35 Å; less sure, for a rearranged joined cell)", "another pair of endings ties with the first, in this ranking or in the potential's alone, so its values could have come first"], "bonding": "shortest distance across 2.28 Å (Nd–O, the film's atom first); contacts within 1.17 times their covalent radii and 0.7 Å of both atoms' shortest: Nd–O 1.9 per nm² at 2.28 Å, Mg–Cu 7.5 per nm² at 2.61–2.97 Å, Nd–Cu 0.9 per nm² at 2.79 Å, Nd–Se 2.8 per nm² at 2.85–3.07 Å, Mg–La 0.9 per nm² at 3.32 Å", "structure": {"cell_A": [[0.0, 8.748, 0.0], [-12.128, 0.0, 0.0], [0.0, 0.0, 43.2]], "symbols": "La Cu O Se La Cu O Se La Cu O Se La Cu O Se La Cu O Se La Cu O Se La Cu O Se La Cu O Se La Cu O Se La Cu O Se La Cu O Se La Cu O Se La Cu O Se La Cu O Se La Cu O Se La Cu O Se La Cu O Se La Cu O Se La Cu O Se La Cu O Se La Cu O Se La Cu O Se La Cu O Se La Cu O Se La Cu O Se La Cu O Se La Cu O Se Mg Mg Nd Nd Mg Mg Mg Mg Nd Nd Mg Mg Mg Mg Nd Nd Mg Mg Mg Mg Nd Nd Mg Mg Mg Mg Nd Nd Mg Mg Mg Mg Nd Nd Mg Mg Mg Mg Nd Nd Mg Mg Mg Mg Nd Nd Mg Mg", "substrate_atoms": 108, "positions_from_the_learned_potential_A": [[-6.06, 2.94, 7.11], [-8.08, 8.45, 7.46], [-8.08, 3.96, 6.93], [-6.06, 7.38, 6.87], [-8.08, 5.52, 8.8], [-6.06, 8.58, 9.05], [-6.06, 4.32, 8.9], [-8.08, 1.45, 9.1], [-6.06, 3.16, 11.02], [-8.08, 8.65, 11.05], [-8.08, 4.39, 10.95], [-6.06, 7.19, 11.03], [-8.09, 5.61, 13.01], [-6.06, 0.0, 13.01], [-6.06, 4.37, 13.01], [-8.09, 1.47, 13.01], [-6.06, 3.14, 15.03], [-8.09, 0.0, 15.03], [-8.09, 4.37, 15.03], [-6.06, 7.28, 15.03], [-8.09, 5.61, 17.05], [-6.06, 0.0, 17.05], [-6.06, 4.37, 17.05], [-8.09, 1.47, 17.05], [-6.07, 3.11, 19.02], [-8.09, 0.01, 19.04], [-8.07, 4.37, 19.07], [-6.06, 7.29, 19.14], [-8.08, 5.63, 21.07], [-6.07, 8.64, 21.29], [-6.07, 4.35, 21.09], [-8.05, 1.36, 21.16], [-6.07, 3.05, 22.92], [-9.1, 0.12, 24.63], [-8.13, 4.24, 23.23], [-6.08, 7.03, 23.25], [-2.02, 2.94, 7.11], [-4.04, 8.45, 7.46], [-4.04, 3.96, 6.93], [-2.02, 7.38, 6.87], [-4.04, 5.52, 8.8], [-2.01, 8.58, 9.05], [-2.02, 4.32, 8.9], [-4.04, 1.45, 9.1], [-2.02, 3.16, 11.02], [-4.04, 8.65, 11.05], [-4.04, 4.39, 10.95], [-2.02, 7.19, 11.03], [-4.04, 5.61, 13.01], [-2.02, 0.0, 13.01], [-2.02, 4.37, 13.01], [-4.04, 1.47, 13.01], [-2.02, 3.14, 15.03], [-4.04, 0.0, 15.03], [-4.04, 4.37, 15.03], [-2.02, 7.28, 15.03], [-4.04, 5.61, 17.05], [-2.02, 0.0, 17.05], [-2.02, 4.37, 17.05], [-4.04, 1.47, 17.05], [-2.03, 3.13, 19.01], [-4.04, 0.01, 19.05], [-4.06, 4.37, 19.07], [-2.03, 7.25, 19.08], [-4.06, 5.64, 21.06], [-2.09, 8.71, 21.09], [-2.07, 4.39, 21.03], [-4.09, 1.36, 21.17], [-1.99, 3.05, 22.86], [-2.85, 0.18, 24.61], [-4.02, 4.26, 23.24], [-1.98, 7.22, 23.11], [-10.11, 2.94, 7.11], [-12.12, 8.45, 7.46], [-12.13, 3.96, 6.93], [-10.1, 7.38, 6.87], [-12.13, 5.52, 8.8], [-10.1, 8.58, 9.05], [-10.11, 4.32, 8.9], [-12.12, 1.45, 9.1], [-10.11, 3.16, 11.02], [-12.12, 8.65, 11.05], [-12.13, 4.39, 10.95], [-10.1, 7.19, 11.03], [0.0, 5.61, 13.01], [-10.11, 0.0, 13.01], [-10.11, 4.37, 13.01], [0.0, 1.47, 13.01], [-10.11, 3.14, 15.03], [0.0, 0.0, 15.03], [0.0, 4.37, 15.03], [-10.11, 7.28, 15.03], [0.0, 5.61, 17.05], [-10.11, 0.0, 17.05], [-10.11, 4.37, 17.05], [0.0, 1.47, 17.05], [-10.09, 3.13, 19.01], [-12.12, 8.68, 18.98], [-12.13, 4.35, 19.08], [-10.09, 7.24, 19.07], [-12.12, 5.59, 21.11], [-10.05, 8.71, 21.06], [-10.06, 4.37, 21.04], [-0.01, 1.3, 21.11], [-10.17, 3.0, 22.86], [-0.2, 0.84, 23.64], [-12.12, 4.14, 22.93], [-10.12, 7.25, 23.1], [-3.02, 0.07, 36.33], [-6.04, 4.15, 36.33], [-9.07, 3.18, 34.84], [-6.05, 1.05, 34.84], [-7.56, 6.48, 34.88], [-4.53, 6.49, 34.87], [-6.04, 4.28, 33.32], [-3.01, 8.7, 33.31], [-6.04, 7.59, 31.8], [-3.02, 5.4, 31.79], [-4.53, 2.12, 31.77], [-7.56, 2.12, 31.77], [-3.01, 8.64, 30.26], [-6.05, 4.3, 30.21], [-2.96, 3.28, 28.73], [-6.04, 0.98, 28.71], [-7.55, 6.48, 28.68], [-4.53, 6.48, 28.68], [-6.05, 4.31, 27.13], [-2.98, 8.64, 27.24], [-6.05, 8.2, 25.94], [-3.74, 5.65, 25.02], [-4.35, 2.17, 25.85], [-7.76, 2.17, 25.85], [-9.08, 0.07, 36.33], [-12.1, 4.15, 36.33], [-3.0, 3.18, 34.84], [-12.12, 1.05, 34.84], [-1.5, 6.48, 34.88], [-10.59, 6.49, 34.87], [-12.11, 4.28, 33.32], [-9.07, 8.7, 33.31], [-12.1, 7.59, 31.8], [-9.08, 5.4, 31.79], [-10.59, 2.12, 31.77], [-1.49, 2.12, 31.77], [-9.08, 8.64, 30.26], [-12.11, 4.32, 30.22], [-9.14, 3.27, 28.73], [-12.1, 0.97, 28.88], [-1.49, 6.46, 28.63], [-10.6, 6.45, 28.63], [-12.1, 4.28, 27.03], [-9.1, 8.63, 27.25], [-12.1, 7.41, 25.41], [-8.4, 5.63, 25.01], [-10.7, 1.86, 25.88], [-1.42, 1.93, 25.92]], "relaxed_positions_A": [[-6.06, 2.94, 7.11], [-8.08, 8.45, 7.46], [-8.08, 3.96, 6.93], [-6.06, 7.38, 6.87], [-8.08, 5.52, 8.8], [-6.06, 8.58, 9.05], [-6.06, 4.32, 8.9], [-8.08, 1.45, 9.1], [-6.06, 3.16, 11.02], [-8.08, 8.65, 11.05], [-8.08, 4.39, 10.95], [-6.06, 7.19, 11.03], [-8.09, 5.61, 13.01], [-6.06, 0.0, 13.01], [-6.06, 4.37, 13.01], [-8.09, 1.47, 13.01], [-6.06, 3.14, 15.03], [-8.09, 0.0, 15.03], [-8.09, 4.37, 15.03], [-6.06, 7.28, 15.03], [-8.09, 5.61, 17.05], [-6.06, 0.0, 17.05], [-6.06, 4.37, 17.05], [-8.09, 1.47, 17.05], [-6.07, 3.12, 19.06], [-8.09, -0.0, 19.07], [-8.07, 4.39, 19.07], [-6.06, 7.29, 19.09], [-8.08, 5.65, 21.11], [-6.06, 8.67, 21.24], [-6.07, 4.38, 21.11], [-8.07, 1.41, 21.1], [-6.07, 3.07, 22.97], [-9.08, 0.12, 24.67], [-8.11, 4.29, 23.22], [-6.07, 7.14, 23.2], [-2.02, 2.94, 7.11], [-4.04, 8.45, 7.46], [-4.04, 3.96, 6.93], [-2.02, 7.38, 6.87], [-4.04, 5.52, 8.8], [-2.01, 8.58, 9.05], [-2.02, 4.32, 8.9], [-4.04, 1.45, 9.1], [-2.02, 3.16, 11.02], [-4.04, 8.65, 11.05], [-4.04, 4.39, 10.95], [-2.02, 7.19, 11.03], [-4.04, 5.61, 13.01], [-2.02, 0.0, 13.01], [-2.02, 4.37, 13.01], [-4.04, 1.47, 13.01], [-2.02, 3.14, 15.03], [-4.04, 0.0, 15.03], [-4.04, 4.37, 15.03], [-2.02, 7.28, 15.03], [-4.04, 5.61, 17.05], [-2.02, 0.0, 17.05], [-2.02, 4.37, 17.05], [-4.04, 1.47, 17.05], [-2.04, 3.14, 19.05], [-4.04, 0.0, 19.08], [-4.06, 4.39, 19.08], [-2.03, 7.27, 19.07], [-4.06, 5.66, 21.1], [-2.09, 8.68, 21.14], [-2.07, 4.41, 21.05], [-4.06, 1.41, 21.11], [-1.98, 3.09, 22.92], [-2.87, 0.16, 24.63], [-4.04, 4.31, 23.22], [-1.97, 7.19, 23.14], [-10.11, 2.94, 7.11], [-12.12, 8.45, 7.46], [-12.13, 3.96, 6.93], [-10.1, 7.38, 6.87], [-12.13, 5.52, 8.8], [-10.1, 8.58, 9.05], [-10.11, 4.32, 8.9], [-12.12, 1.45, 9.1], [-10.11, 3.16, 11.02], [-12.12, 8.65, 11.05], [-12.13, 4.39, 10.95], [-10.1, 7.19, 11.03], [0.0, 5.61, 13.01], [-10.11, 0.0, 13.01], [-10.11, 4.37, 13.01], [0.0, 1.47, 13.01], [-10.11, 3.14, 15.03], [0.0, 0.0, 15.03], [0.0, 4.37, 15.03], [-10.11, 7.28, 15.03], [0.0, 5.61, 17.05], [-10.11, 0.0, 17.05], [-10.11, 4.37, 17.05], [0.0, 1.47, 17.05], [-10.09, 3.13, 19.05], [-12.13, 8.71, 19.02], [-12.13, 4.36, 19.08], [-10.1, 7.26, 19.06], [-12.12, 5.62, 21.14], [-10.05, 8.69, 21.11], [-10.06, 4.39, 21.05], [-0.01, 1.32, 21.13], [-10.16, 3.04, 22.91], [-0.17, 0.79, 23.67], [-12.12, 4.16, 22.95], [-10.13, 7.24, 23.14], [-3.01, 0.08, 36.33], [-6.04, 4.17, 36.33], [-9.07, 3.19, 34.84], [-6.05, 1.06, 34.83], [-7.56, 6.49, 34.87], [-4.53, 6.5, 34.87], [-6.04, 4.29, 33.31], [-3.01, 8.71, 33.31], [-6.04, 7.6, 31.79], [-3.01, 5.41, 31.79], [-4.52, 2.13, 31.77], [-7.56, 2.13, 31.77], [-3.0, 8.64, 30.27], [-6.04, 4.3, 30.21], [-2.93, 3.29, 28.73], [-6.04, 1.0, 28.88], [-7.54, 6.48, 28.69], [-4.54, 6.48, 28.68], [-6.05, 4.28, 27.12], [-3.01, 8.63, 27.25], [-6.05, 8.18, 25.85], [-3.76, 5.65, 25.04], [-4.33, 2.17, 25.91], [-7.76, 2.18, 25.92], [-9.08, 0.08, 36.33], [-12.1, 4.17, 36.33], [-3.0, 3.19, 34.84], [-12.11, 1.06, 34.83], [-1.5, 6.49, 34.87], [-10.59, 6.5, 34.87], [-12.1, 4.29, 33.31], [-9.07, 8.71, 33.31], [-12.1, 7.6, 31.79], [-9.08, 5.41, 31.79], [-10.59, 2.13, 31.77], [-1.49, 2.13, 31.77], [-9.08, 8.64, 30.28], [-12.11, 4.33, 30.22], [-9.15, 3.29, 28.74], [-12.1, 0.94, 28.9], [-1.48, 6.46, 28.64], [-10.6, 6.46, 28.65], [-12.09, 4.29, 27.03], [-9.07, 8.62, 27.27], [-12.11, 7.41, 25.47], [-8.37, 5.64, 25.04], [-10.69, 1.81, 25.95], [-1.4, 1.86, 25.96]], "largest_force_eV_per_A": 0.021}, "notes_on_the_results": {"known_limit": "The crystals have begun to react or mix, which the values include, where atoms have lost at least half of their shortest bonds to their own crystal and are bonded to the other: 1 Cu of LaCuOSe (from Cu to Mg), 1 Se of LaCuOSe (from Cu to Nd) and 1 Cu of LaCuOSe (from Se to Mg). Against measurements of liquid metals on crystals with a gap, this method's works of separation did worse than predicting no change. They are those of ideal, clean faces, and can be many times the measured ones, above all on diamond, SiC and nitrides.", "warnings": ["The joined cell has rearranged, moving an atom of Cu in LaCuOSe by 1.9 Å, and another search could end elsewhere."]}, "run_times": ["structure search with the learned potential PET-MAD and D3 (156 atoms): 559 s on 16 vCPUs (AMD EPYC).", "r²SCAN+rVV10 potentials and edges of a bulk crystal in our DFT code (8 atoms): 5 s on 16 vCPUs (AMD EPYC).", "HSE06 band edges of a bulk crystal in our DFT code (8 atoms): 14 s on 16 vCPUs (Intel Xeon).", "r²SCAN+rVV10 relaxation of a slab in our DFT code, 7 runs (48 to 156 atoms): 52 to 1,646 s each on 16 vCPUs (AMD EPYC, Intel Xeon).", "r²SCAN+rVV10 single point of a slab in our DFT code, 7 runs (48 to 156 atoms): 47 to 720 s each on 16 vCPUs (AMD EPYC, Intel Xeon)."]}